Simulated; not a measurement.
{"formula": "Ti8CoAg3", "space_group": "P4/mmm", "property": "orbital make-up of the electronic states", "method": {"name": "r²SCAN, with Löwdin's projections of the states", "program": "our DFT code", "known_error": "In our tests on 61 crystals, our DFT code and VASP agreed within 0.05 eV on a centre and 1 point on a share nine times in ten, but another choice of orbitals often changes a share by 10 to 60% of itself, and typically moves a centre by 0.1 eV, or by 0.3 for an early metal's d and 0.7 for a metal's p."}, "notes": ["Our DFT code projects the states on free atoms' orbitals, made orthogonal by Löwdin's method, and our own script averages over energy, so counts and shares are approximate.", "A shell's centre is the mean energy of the middle 80% of its filled states, over all its element's atoms, and its marks are the means around their 10% and 90% points. Its count includes its share of the bonds, so a formally empty shell has one too.", "Energies are from the Fermi level, and states are counted down to −12 eV, or −17 for Ti 3d. A shell may have gaps between its marks, so its centre is a mean and needn't be a level. Weight in a distant band can pull a mark far out, and the centre too.", "Densities of states are of both spins, and are converged to about 5%, except beside narrow peaks and in dips. Those at the Fermi level are averaged over about 0.1 eV, so beside a steep edge they take in its tail.", "The rest of the states lies in shells that aren't named, such as most elements' outer s, or in no orbital, as between the atoms. Most metals' empty p shells aren't projected on, so their neighbours' counts and shares take in part of that weight.", "The remaining notes are on the crystal's structure and ground state.", "r²SCAN can give a metal moments that are too large, or that the real one lacks, and can choose the wrong order."], "caution": "The crystal's structure or ground state is in some doubt; see the notes after the results.", "values": {"filled_shells": {"Ti 3d": {"electrons_per_atom": 2.9, "centre_eV": -1.38, "lower_mark_eV": -3.5, "upper_mark_eV": -0.5}, "Co 3d": {"electrons_per_atom": 7.8, "centre_eV": -2.41, "lower_mark_eV": -3.6, "upper_mark_eV": -1.1}, "Ag 4d": {"electrons_per_atom": 9.7, "centre_eV": -5.4, "lower_mark_eV": -6.1, "upper_mark_eV": -4.3}}, "states_at_the_fermi_level_per_eV_per_atom": 0.53, "mean_states_per_eV_per_atom_in_ranges_from_the_fermi_level": {"−1.5 to 0 eV": 1.07, "−0.3 to 0 eV": 0.54, "0 to 0.3 eV": 0.65, "0 to 1.5 eV": 1.34}, "shares_at_the_fermi_level_percent": {"Ti 3d": 71, "Co 3d": 4, "Ag 4d": 2, "the rest": 23}, "states_at_the_fermi_level_per_eV_per_atom_of_its_element": {"Ti 3d": 0.57, "Co 3d": 0.25, "Ag 4d": 0.04}}, "structure": {"cell": {"a": 2.952, "c": 22.621}, "sites": [["Ti", "2g", 0, 0, 0.1493], ["Ti", "2g", 0, 0, 0.3285], ["Ti", "2h", 0.5, 0.5, 0.0669], ["Ti", "2h", 0.5, 0.5, 0.4103], ["Co", "1a", 0, 0, 0], ["Ag", "1b", 0, 0, 0.5], ["Ag", "2h", 0.5, 0.5, 0.2389]], "relaxed_in": "r²SCAN", "starting_structure": "a guess, made by putting other elements into another crystal's structure, and relaxing or resizing it with learned potentials"}, "ground_state": {"method": "r²SCAN", "program": "our DFT code", "energy_above_hull_meV_per_atom": 0, "magnetic_order": "ferromagnetic", "kind_of_order_is_decided_in_this_method": false}, "notes_on_the_results": {"notes": ["Within 1.5 eV of the Fermi level the density of states, per eV and atom and averaged over about 0.1 eV, is highest (1.99) at +1.10 eV. Within 1.5 eV of the Fermi level it is lowest (0.53) at −0.10 eV.", "The remaining notes are on the crystal's structure and ground state.", "The magnetic order is undecided, since the lowest states are too close to rank with confidence."]}, "run_times": {"this_property": ["Our DFT code, r²SCAN single point with density of states (12 atoms, 432 k-points, 1,452-point k-mesh for the density of states, spin-polarised): 74 s on 16 vCPUs (AMD EPYC)."]}}